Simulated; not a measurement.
{"formula": "CmTe2O5Br", "space_group": "I4/mmm", "property": "magnetic ground state among collinear orders", "method": {"name": "r²SCAN+rVV10", "program": "dft", "known_error": "On compounds of Ce, Yb and the actinides in our tests, it told rightly whether a magnet has a net moment or is an antiferromagnet in 29 of 41, and gave moments to 30 of 43 that have no magnetic order."}, "notes": ["The moments are spins alone, and a site's is that within a sphere whose radius is about 0.4 of its atom's shortest bond.", "The values with spin–orbit coupling rest on a further run, with no atom moved and the spins started along c. All the others leave it out.", "Nearly all the compounds of Cm from which the hull is built are copies of like elements' compounds, so a missing competing phase is likelier than usual.", "The gap in r²SCAN+rVV10 is typically 20 to 30% too narrow, by our tests.", "With spin–orbit coupling a gap in r²SCAN+rVV10 is usually too narrow, so it needn't be nearer the real one than the gap without."], "caution": "Some of these results are doubtful; see the notes after them.", "values": {"magnetic_order": "antiferromagnetic", "kind_of_order_is_decided_in_this_method": true, "net_moment_μB_per_formula_unit": 0.0, "site_moments_μB": {"Cm": [6.62, -6.62]}, "with_spin_orbit": {"sizes_of_spin_moments_μB": {"Cm": 6.44}}, "without_it_on_the_same_k_points": {"sizes_of_spin_moments_μB": {"Cm": 6.62}}, "list_of_orders": [{"order": "the ground state's order (spins opposed in all of the Cm–Cm pairs at 3.80 Å, none at 5.38 Å and all at 9.31 Å)", "energy_meV_per_magnetic_atom": -4.2}, {"order": "spins opposed in all of the Cm–Cm pairs at 3.80 Å, none at 5.38 Å and none at 9.31 Å", "energy_meV_per_magnetic_atom": -4.2}, {"order": "spins opposed in half of the Cm–Cm pairs at 3.80 Å, all at 5.38 Å and all at 9.31 Å", "energy_meV_per_magnetic_atom": -2.5}, {"order": "spins opposed in half of the Cm–Cm pairs at 3.80 Å, all at 5.38 Å and none at 9.31 Å", "energy_meV_per_magnetic_atom": -2.4}, {"order": "parallel spins", "energy_meV_per_magnetic_atom": 0}]}, "structure": {"cell": {"a": 5.378, "c": 18.615}, "sites": [["Cm", "4d", 0, 0.5, 0.25], ["Te", "4e", 0, 0, 0.1053], ["Te", "4e", 0, 0, 0.3729], ["Br", "4c", 0, 0.5, 0], ["O", "4e", 0, 0, 0.2695], ["O", "16m", 0.2331, 0.2331, 0.1572]], "relaxed_in": "r²SCAN+rVV10", "starting_structure": "a guess, made by putting other elements into another crystal's structure, with its cell estimated from like compounds, by learned potentials and a fit to DFT's volumes"}, "ground_state": {"method": "r²SCAN+rVV10", "program": "dft", "energy_above_hull_meV_per_atom": 0}, "notes_on_the_results": {"notes": ["By their coarse meshes of k-points, the list's energies can be several meV off.", "Spins are opposed in all of the Cm–Cm pairs at 3.80 Å and in none at 5.38 Å. The spins form alternating (101) layers, 2.6 Å apart. The pairs that O bridges at over 140° are Cm–O–Cm at 5.38 Å (165°), all parallel.", "This is the lowest state found from seven collinear starts. The list's distances and energies, per Cm, are from rougher runs with fewer k-points, on the structure relaxed from parallel spins. With the full k-points, and relaxed only where that promised a gain, this state lies 4.1 meV per Cm below parallel spins. Relaxing this order promised next to no gain, so its structure is the one to which the parallel start relaxed. The list leaves out further states, from −2.3 up."]}}